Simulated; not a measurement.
{"material": "P6₄22 TaSi₂(0001) on P-1 In₄Sn₃O₁₂(001)", "family": "metals on semiconductors and insulators", "design": {"substrate": "In4Sn3O12", "film": "TaSi2", "fit": 1}, "method": "One abrupt interface between two stoichiometric slabs in vacuum, at 0 K, with the film strained to the substrate. Indices are on the axes of each space group's standard setting. Each crystal was relaxed beforehand in r²SCAN+rVV10 in VASP. The learned potential PET-MAD ranked its faces and endings, and with D3 chose the arrangement, and but for magnetic metals and some other magnets set the film's thinning and inner displacements and each slab's far face, which DFT holds as they are. r²SCAN+rVV10 in our DFT code (PAW, 480 eV, dipole correction) relaxed up to 6 Å on each side of the interface, and the same atoms of each slab alone, for up to three pairs of endings. The values are those of the pair with the highest work of separation less the cost of its two cuts, which is the potential's less what the bare slabs gain in DFT. Band edges are those of the unstrained bulk crystals in HSE06, plus any spin–orbit shift from r²SCAN in VASP, lined up by the atoms' potentials in each slab's middle, and followed to the interface along any field there.", "check_against_measurements": {"summary": "The barriers were compared with published measurements on 249 pairs, whatever face was measured and with a pair's two barriers related by its measured gap, and were 0.45 eV off for electrons and 0.53 for holes (root mean square), with the largest misses on wide gaps. Their differences between two substrates under one metal beat predicting none, though for electrons only narrowly without the gaps of over 5 eV, but those between two metals on one substrate didn't: they were 0.44 eV off against 0.38, though 70% of those measured at 0.2 eV or more had the right sign. The works were compared with those of 62 pairs, mostly from liquid drops on ceramics or glass and then raised by 28% (the median by which the solid metals' calculated surface energies exceed their liquids' measured surface tensions), and were 0.76 J/m² too high on average, most of all on nitrides, SiC and diamond, and their differences were worse than predicting none (1.04 against 0.54 J/m²). The dipole is unchecked. Where two metals' barriers were calculated to differ by 0.65 eV or more, the measured difference was typically a third of that, so a ranking of metals is the calculation's, and may not hold in real contacts. The 25 electron barriers that were calculated at 0.6 eV or less, with 1.5 eV or more for holes, were 0.5 eV too low on average. About a fifth of the library was added after this comparison: most of its magnets, ordered alloys and semimetals, every crystal of over 24 atoms, and those with Pr, Nd or a noble gas. Eleven electron barriers with those metals, seven of them Cr's, were then 0.77 eV off, or 0.43 without Cr on BN, which was 2.2 eV too low. Three more were stopped unfinished.", "properties": {"electron barrier": {"bar": "missed, with an error in a change of substrate of 0.63 eV, against a bar of 0.40 and 1.31 for predicting no change", "least_change_taken_as_resolved": "0.65 eV"}, "hole barrier": {"bar": "missed, with an error in a change of substrate of 0.80 eV, against a bar of 0.40 and 1.71 for predicting no change", "least_change_taken_as_resolved": "0.8 eV"}}, "failed": {"a barrier's change between two metals on one substrate": "an error of 0.44 eV, against a bar of 0.40 and 0.38 for predicting no change", "work of separation": "an error in a change of 1.04 J/m², against a bar of 0.45 and 0.54 for predicting no change"}}, "known_limit": "Against measurements of liquid metals on crystals with a gap, this method's works of separation did worse than predicting no change. They are those of ideal, clean faces, and can be many times the measured ones, above all on diamond, SiC and nitrides.", "warnings": ["Only those faces of In₄Sn₃O₁₂ that have small cells were tried, so it may have one of lower energy.", "In₄Sn₃O₁₂ is an ordered cell, which stands for a crystal whose mixed atoms are usually disordered.", "Nothing tests how far the two crystals would react in time, or whether this interface could be grown. Other faces, endings or oxygen contents can give very different values."], "caution": "Some of these results are doubtful; see the notes after them.", "substrate": {"formula": "In4Sn3O12", "space_group": "P-1", "lattice_lengths_A": [6.178, 6.266, 12.492], "face": "(001)", "cells_in_the_ending": 1, "outer_planes_before_relaxing": "SnO₂, InO at 0.6 Å, O at 1.4 Å, InO at 1.9 Å", "on_the_relaxed_bare_face": "each element's outermost atom lies at a depth of 0.0 Å for O, 0.5 Å for Sn and 1.0 Å for In", "hse06_gap_eV": 2.78, "r2scan_rvv10_gap_without_spin_orbit_coupling_eV": 1.78, "spin_orbit_coupling_included": true, "bare_ionisation_energy_eV": 8.17, "bare_electron_affinity_eV": 5.39}, "film": {"formula": "TaSi2", "space_group": "P6_422", "lattice_lengths_A": [4.767, 4.767, 6.553], "face": "(0001)", "cells_in_the_ending": 1, "outer_planes_before_relaxing": "TaSi₂, TaSi₂ at 2.2 Å", "on_the_relaxed_bare_face": "each element's outermost atom lies at a depth of 0.0 Å for Si and 0.2 Å for Ta", "note": "The lattice lengths are the unstrained crystal's, and the bare levels the strained film's.", "bare_work_function_eV": 4.18}, "fit": "4 cells of TaSi₂(0001) on 2 of In₄Sn₃O₁₂(001), with [1-100] along [110], in 76.4 Å² and 224 atoms; the film is strained by −0.3% and −2.6% in the plane and +0.8% along its normal", "values": {"electron_barrier_eV": -0.45, "hole_barrier_eV": 3.23, "work_of_separation_J_per_m2": 2.33, "shortest_distance_across_A": 1.7, "interface_dipole_eV": -0.76}, "standard_errors": {"electron_barrier_eV": 0.48, "hole_barrier_eV": 0.48, "interface_dipole_eV": 0.47, "shortest_distance_across_A": 0.01}, "definitions": {"electron_barrier_eV": "The substrate's conduction edge less the Fermi level.", "hole_barrier_eV": "The Fermi level less the substrate's valence edge.", "work_of_separation_J_per_m2": "The energy to part the interface into two relaxed slabs, with the film still strained.", "shortest_distance_across_A": "The shortest distance between an atom of the substrate and one of the film.", "interface_dipole_eV": "How far joining raises the film's levels against the substrate's, from where a common vacuum level puts them.", "standard_errors": "Rough allowances for tied endings, a field in a slab, charge in r²SCAN's bands or a semimetal's gap on the k-mesh. They aren't statistical, and leave out the method's own error."}, "search": ["the learned potential PET-MAD, with D3's dispersion, relaxed 30 placings of 3 pairs of endings, and has a work of separation of 2.36 J/m² for this one", "In₄Sn₃O₁₂ ends, before relaxing and in one cell of its face, in SnO₂, InO at 0.6 Å, O at 1.4 Å, InO at 1.9 Å", "TaSi₂ ends, before relaxing and in one cell of its face, in TaSi₂, TaSi₂ at 2.2 Å", "TaSi₂ is chiral, and the search may have laid it in either hand"], "other_endings": ["in the same DFT with In₄Sn₃O₁₂ ending in InO₂, SnO at 0.7 Å, O at 1.5 Å, InO at 1.9 Å, which ranks 0.13 J/m² behind: electron barrier −0.81 eV, hole barrier 3.59 eV, dipole −0.50 eV and work of separation 2.33 J/m², with a bare ionisation energy of 8.27 eV for In₄Sn₃O₁₂ and Si–O nearest across (its joined cell's furthest atom, of O, moved 1.23 Å; less sure, for charge in r²SCAN's own bands, a negative barrier, a rearranged joined cell and the start of a reaction or of mixing)", "in the same DFT with In₄Sn₃O₁₂ ending in InO, O at 0.5 Å, SnO at 1.3 Å, InO₂ at 1.9 Å (the cut goes through a plane of InO₂, and leaves it partly filled, with InO), which ranks 0.46 J/m² behind: electron barrier −0.71 eV, hole barrier 3.49 eV, dipole −0.84 eV and work of separation 1.99 J/m², with a bare ionisation energy of 8.51 eV for In₄Sn₃O₁₂ and Si–O nearest across (its joined cell's furthest atom, of O, moved 0.98 Å; less sure, for charge in r²SCAN's own bands, a negative barrier and the start of a reaction or of mixing)", "another pair of endings ties with the first, in this ranking or in the potential's alone, so its values could have come first"], "bonding": "shortest distance across 1.70 Å (Si–O, the film's atom first); contacts within 1.17 times their covalent radii and 0.7 Å of both atoms' shortest: Si–O 3.9 per nm² at 1.70–1.76 Å, Ta–O 6.5 per nm² at 1.91–2.41 Å, Si–Sn 2.6 per nm² at 2.55–2.82 Å, Si–In 2.6 per nm² at 2.57–2.85 Å, Ta–Sn 1.3 per nm² at 2.72 Å, Ta–In 1.3 per nm² at 3.07 Å", "structure": {"cell_A": [[5.167, 6.184, 0.0], [-7.189, 6.184, 0.0], [0.0, 0.0, 50.4]], "symbols": "O O Sn O In O In O O Sn O O In O O Sn In O O O O In Sn O O In O O Sn O O In O In O Sn O O O O Sn O In O In O O Sn O O In O O Sn In O O O O In Sn O O In O O Sn O O In O In O Sn O O O O Sn O In O In O O Sn O O In O O Sn In O O O O In Sn O O In O O Sn O O In O In O Sn O O O O Sn O In O In O O Sn O O In O O Sn In O O O O In Sn O O In O O Sn O O In O In O Sn O O Ta Si Si Ta Si Si Ta Si Si Ta Si Si Ta Si Si Ta Si Si Ta Si Si Ta Si Si Ta Si Si Ta Si Si Ta Si Si Ta Si Si Ta Si Si Ta Si Si Ta Si Si Ta Si Si Ta Si Si Ta Si Si Ta Si Si Ta Si Si Ta Si Si Ta Si Si Ta Si Si Ta Si Si", "substrate_atoms": 152, "positions_from_the_learned_potential_A": [[-4.3, 7.82, 7.23], [-6.97, 6.44, 7.1], [-2.45, 7.24, 7.63], [-2.19, 9.36, 7.83], [2.94, 3.55, 8.14], [2.59, 5.56, 8.44], [-5.6, 6.72, 8.67], [1.41, 2.68, 9.23], [-1.89, 7.4, 9.6], [-0.46, 3.22, 9.76], [-0.2, 5.2, 10.0], [-3.47, 9.8, 10.32], [3.41, 5.78, 10.58], [-4.55, 7.0, 10.77], [0.32, 3.02, 11.65], [-4.8, 8.83, 11.64], [0.4, 5.58, 12.08], [2.31, 4.69, 12.29], [-1.66, 6.21, 12.3], [-5.54, 7.51, 13.19], [-3.33, 9.03, 13.19], [-1.44, 8.13, 13.37], [3.76, 4.86, 13.85], [-0.33, 4.61, 13.91], [-2.72, 6.71, 14.66], [-4.57, 7.95, 14.98], [2.43, 3.97, 15.17], [0.27, 2.34, 15.41], [0.49, 4.35, 15.79], [-5.32, 6.32, 16.23], [-2.43, 11.01, 16.3], [-1.69, 6.97, 16.57], [-3.55, 8.16, 16.88], [-3.77, 10.1, 17.65], [1.24, 4.09, 17.71], [-4.7, 6.85, 18.16], [0.48, 1.33, 18.26], [3.3, 6.0, 18.31], [-2.24, 10.14, 19.26], [-4.58, 8.62, 19.3], [0.6, 3.1, 19.41], [0.83, 5.86, 19.85], [4.83, 6.03, 19.92], [-1.57, 7.97, 20.69], [-3.43, 9.17, 21.0], [3.49, 5.13, 21.26], [1.21, 3.63, 21.33], [1.58, 5.61, 21.77], [-4.37, 7.62, 22.15], [-0.35, 5.98, 22.4], [0.46, 2.0, 22.59], [-2.39, 9.42, 22.9], [2.4, 5.34, 23.66], [-2.7, 11.27, 23.71], [-3.68, 8.0, 24.19], [-1.79, 7.1, 24.37], [1.43, 2.44, 24.37], [-3.45, 9.92, 25.27], [-0.19, 5.26, 25.28], [1.69, 4.36, 25.43], [0.67, 1.12, 25.87], [-4.46, 7.0, 26.02], [0.44, 2.91, 26.79], [-2.42, 10.41, 27.0], [-1.65, 6.41, 27.12], [2.38, 4.81, 27.52], [-3.53, 6.79, 27.84], [-3.42, 8.87, 28.13], [-5.33, 7.24, 28.68], [1.57, 3.19, 28.66], [-0.26, 4.43, 28.83], [-6.85, 6.26, 29.61], [-2.55, 6.92, 29.64], [-2.55, 8.99, 30.0], [2.22, 3.24, 30.76], [-0.08, 2.03, 30.45], [1.88, 7.82, 7.23], [-0.79, 6.44, 7.1], [3.73, 7.24, 7.63], [-1.18, 3.17, 7.83], [-3.24, 3.55, 8.14], [-3.58, 5.56, 8.44], [0.57, 6.72, 8.67], [0.4, 8.86, 9.23], [-0.88, 1.22, 9.6], [-1.47, 9.4, 9.76], [-1.21, 11.39, 10.0], [-2.46, 3.62, 10.32], [-2.76, 5.78, 10.58], [1.63, 7.0, 10.77], [-0.69, 9.2, 11.65], [1.38, 8.83, 11.64], [-5.78, 5.58, 12.08], [-3.87, 4.69, 12.29], [4.52, 6.21, 12.3], [0.64, 7.51, 13.19], [-2.32, 2.85, 13.19], [-0.43, 1.95, 13.37], [-2.41, 4.86, 13.85], [-1.34, 10.79, 13.91], [3.46, 6.71, 14.66], [1.61, 7.95, 14.98], [-3.75, 3.97, 15.17], [-0.74, 8.52, 15.41], [-0.52, 10.53, 15.79], [0.86, 6.32, 16.23], [-1.42, 4.83, 16.3], [-0.68, 0.78, 16.57], [2.63, 8.16, 16.88], [-2.76, 3.92, 17.65], [0.23, 10.27, 17.71], [1.47, 6.85, 18.16], [-0.53, 7.51, 18.26], [-2.87, 6.0, 18.31], [-1.23, 3.95, 19.26], [1.6, 8.62, 19.3], [-0.41, 9.29, 19.41], [-5.35, 5.86, 19.85], [-1.34, 6.03, 19.92], [-0.55, 1.79, 20.69], [-2.42, 2.99, 21.0], [-2.69, 5.13, 21.26], [0.2, 9.81, 21.33], [-4.6, 5.61, 21.77], [1.81, 7.62, 22.15], [-6.53, 5.98, 22.4], [-0.55, 8.18, 22.59], [-1.38, 3.24, 22.9], [-3.78, 5.34, 23.66], [-1.69, 5.09, 23.71], [2.5, 8.0, 24.19], [-0.78, 0.92, 24.37], [0.42, 8.62, 24.37], [-2.43, 3.75, 25.3], [-1.28, 11.45, 25.36], [-4.5, 4.38, 25.46], [-0.31, 7.31, 25.87], [1.78, 7.12, 26.08], [-0.55, 9.13, 26.79], [-1.36, 4.26, 26.99], [4.57, 6.48, 27.46], [-3.76, 4.78, 27.57], [2.57, 6.77, 27.95], [-2.34, 2.64, 28.44], [0.75, 7.22, 28.6], [0.52, 9.42, 28.68], [-1.47, 10.5, 28.92], [-0.49, 6.32, 29.99], [3.33, 6.14, 30.14], [-1.55, 3.42, 30.13], [-4.19, 4.42, 30.84], [-0.5, 8.59, 30.38], [1.69, 7.69, 43.19], [-0.8, 0.93, 43.3], [-0.97, 8.27, 43.3], [-0.5, 6.92, 41.09], [1.26, 9.03, 41.08], [2.12, 6.35, 41.08], [-0.11, 9.24, 38.91], [-2.64, 2.59, 38.91], [0.86, 6.61, 38.91], [1.69, 7.68, 36.7], [-0.76, 0.97, 36.73], [-1.03, 8.24, 36.74], [-0.49, 6.92, 34.61], [1.25, 9.05, 34.56], [2.18, 6.35, 34.52], [-0.06, 9.23, 32.27], [-2.69, 2.51, 32.48], [0.88, 6.63, 32.43], [-1.9, 10.78, 43.19], [-4.4, 4.02, 43.3], [2.62, 5.18, 43.3], [3.1, 3.83, 41.09], [4.85, 5.94, 41.08], [-1.47, 9.45, 41.08], [3.49, 6.14, 38.91], [-6.24, 5.68, 38.91], [-2.74, 9.7, 38.91], [-1.9, 10.79, 36.68], [-4.36, 4.08, 36.72], [2.58, 5.12, 36.71], [3.08, 3.83, 34.46], [4.82, 5.96, 34.46], [-1.44, 9.44, 34.54], [3.42, 6.17, 32.09], [-6.27, 5.76, 32.32], [-2.61, 9.87, 32.4], [-2.69, 6.14, 43.19], [-0.02, 5.57, 43.3], [-5.35, 6.73, 43.3], [-4.88, 5.37, 41.09], [-3.12, 7.49, 41.08], [-2.26, 4.81, 41.08], [-4.49, 7.69, 38.91], [-1.86, 7.23, 38.91], [-3.52, 5.07, 38.91], [-2.69, 6.16, 36.71], [0.03, 5.59, 36.74], [-5.4, 6.68, 36.69], [-4.89, 5.37, 34.48], [-3.17, 7.49, 34.57], [-2.28, 4.81, 34.59], [-4.48, 7.78, 32.38], [-1.92, 7.17, 32.53], [-3.49, 5.21, 32.16], [0.91, 3.05, 43.19], [-3.61, 8.66, 43.3], [-1.76, 3.64, 43.3], [-1.29, 2.28, 41.09], [0.47, 4.39, 41.08], [1.34, 1.72, 41.08], [-0.89, 4.6, 38.91], [1.74, 4.14, 38.91], [0.07, 1.97, 38.91], [0.91, 3.04, 36.71], [-3.58, 8.73, 36.71], [-1.81, 3.59, 36.72], [-1.28, 2.28, 34.56], [0.48, 4.39, 34.57], [1.32, 1.72, 34.53], [-0.92, 4.67, 32.49], [1.66, 4.1, 32.14], [0.1, 2.06, 32.2]], "relaxed_positions_A": [[-4.3, 7.82, 7.23], [-6.97, 6.44, 7.1], [-2.45, 7.24, 7.63], [-2.19, 9.36, 7.83], [2.94, 3.55, 8.14], [2.59, 5.56, 8.44], [-5.6, 6.72, 8.67], [1.41, 2.68, 9.23], [-1.89, 7.4, 9.6], [-0.46, 3.22, 9.76], [-0.2, 5.2, 10.0], [-3.47, 9.8, 10.32], [3.41, 5.78, 10.58], [-4.55, 7.0, 10.77], [0.32, 3.02, 11.65], [-4.8, 8.83, 11.64], [0.4, 5.58, 12.08], [2.31, 4.69, 12.29], [-1.66, 6.21, 12.3], [-5.54, 7.51, 13.19], [-3.33, 9.03, 13.19], [-1.44, 8.13, 13.37], [3.76, 4.86, 13.85], [-0.33, 4.61, 13.91], [-2.72, 6.71, 14.66], [-4.57, 7.95, 14.98], [2.43, 3.97, 15.17], [0.27, 2.34, 15.41], [0.49, 4.35, 15.79], [-5.32, 6.32, 16.23], [-2.43, 11.01, 16.3], [-1.69, 6.97, 16.57], [-3.55, 8.16, 16.88], [-3.77, 10.1, 17.65], [1.24, 4.09, 17.71], [-4.7, 6.85, 18.16], [0.48, 1.33, 18.26], [3.3, 6.0, 18.31], [-2.24, 10.14, 19.26], [-4.58, 8.62, 19.3], [0.6, 3.1, 19.41], [0.83, 5.86, 19.85], [4.83, 6.03, 19.92], [-1.57, 7.97, 20.69], [-3.43, 9.17, 21.0], [3.49, 5.13, 21.26], [1.21, 3.63, 21.33], [1.58, 5.61, 21.77], [-4.37, 7.62, 22.15], [-0.35, 5.98, 22.4], [0.46, 2.0, 22.59], [-2.39, 9.42, 22.9], [2.4, 5.34, 23.66], [-2.7, 11.27, 23.71], [-3.68, 8.0, 24.19], [-1.79, 7.1, 24.37], [1.43, 2.44, 24.37], [-3.43, 9.94, 25.26], [-0.19, 5.26, 25.24], [1.68, 4.36, 25.43], [0.65, 1.11, 25.91], [-4.45, 6.98, 25.97], [0.42, 2.93, 26.75], [-2.4, 10.51, 27.01], [-1.64, 6.37, 27.11], [2.32, 4.81, 27.46], [-3.5, 6.81, 27.78], [-3.38, 8.9, 28.05], [-5.42, 7.25, 28.46], [1.6, 3.21, 28.6], [-0.27, 4.32, 28.88], [-5.96, 6.11, 30.07], [-2.62, 6.95, 29.61], [-2.58, 9.07, 29.96], [2.06, 3.05, 30.74], [-0.44, 1.57, 30.79], [1.88, 7.82, 7.23], [-0.79, 6.44, 7.1], [3.73, 7.24, 7.63], [-1.18, 3.17, 7.83], [-3.24, 3.55, 8.14], [-3.58, 5.56, 8.44], [0.57, 6.72, 8.67], [0.4, 8.86, 9.23], [-0.88, 1.22, 9.6], [-1.47, 9.4, 9.76], [-1.21, 11.39, 10.0], [-2.46, 3.62, 10.32], [-2.76, 5.78, 10.58], [1.63, 7.0, 10.77], [-0.69, 9.2, 11.65], [1.38, 8.83, 11.64], [-5.78, 5.58, 12.08], [-3.87, 4.69, 12.29], [4.52, 6.21, 12.3], [0.64, 7.51, 13.19], [-2.32, 2.85, 13.19], [-0.43, 1.95, 13.37], [-2.41, 4.86, 13.85], [-1.34, 10.79, 13.91], [3.46, 6.71, 14.66], [1.61, 7.95, 14.98], [-3.75, 3.97, 15.17], [-0.74, 8.52, 15.41], [-0.52, 10.53, 15.79], [0.86, 6.32, 16.23], [-1.42, 4.83, 16.3], [-0.68, 0.78, 16.57], [2.63, 8.16, 16.88], [-2.76, 3.92, 17.65], [0.23, 10.27, 17.71], [1.47, 6.85, 18.16], [-0.53, 7.51, 18.26], [-2.87, 6.0, 18.31], [-1.23, 3.95, 19.26], [1.6, 8.62, 19.3], [-0.41, 9.29, 19.41], [-5.35, 5.86, 19.85], [-1.34, 6.03, 19.92], [-0.55, 1.79, 20.69], [-2.42, 2.99, 21.0], [-2.69, 5.13, 21.26], [0.2, 9.81, 21.33], [-4.6, 5.61, 21.77], [1.81, 7.62, 22.15], [-6.53, 5.98, 22.4], [-0.55, 8.18, 22.59], [-1.38, 3.24, 22.9], [-3.78, 5.34, 23.66], [-1.69, 5.09, 23.71], [2.5, 8.0, 24.19], [-0.78, 0.92, 24.37], [0.42, 8.62, 24.37], [-2.43, 3.75, 25.29], [-1.24, 11.45, 25.3], [-4.49, 4.38, 25.49], [-0.29, 7.3, 25.9], [1.77, 7.13, 26.08], [-0.57, 9.14, 26.78], [-1.37, 4.21, 27.02], [4.46, 6.47, 27.25], [-3.76, 4.78, 27.59], [2.56, 6.73, 28.01], [-2.37, 2.6, 28.49], [0.64, 7.19, 28.49], [0.49, 9.37, 28.69], [-1.41, 10.6, 28.94], [-0.56, 6.3, 29.96], [2.91, 6.06, 30.03], [-1.51, 3.28, 30.18], [-4.26, 4.38, 30.87], [-0.56, 8.54, 30.42], [1.62, 7.66, 43.3], [-0.88, 0.9, 43.41], [-1.05, 8.24, 43.41], [-0.57, 6.88, 41.2], [1.19, 9.0, 41.19], [2.05, 6.32, 41.19], [-0.18, 9.2, 39.02], [-2.71, 2.56, 39.02], [0.78, 6.58, 39.02], [1.62, 7.64, 36.79], [-0.83, 0.94, 36.83], [-1.1, 8.2, 36.83], [-0.56, 6.9, 34.65], [1.15, 9.01, 34.63], [2.12, 6.31, 34.56], [-0.15, 9.21, 32.33], [-2.78, 2.46, 32.56], [0.78, 6.58, 32.46], [-1.98, 10.75, 43.3], [-4.47, 3.99, 43.41], [2.55, 5.15, 43.41], [3.02, 3.79, 41.2], [4.78, 5.91, 41.19], [-1.54, 9.41, 41.19], [3.41, 6.11, 39.02], [-6.31, 5.65, 39.02], [-2.81, 9.67, 39.02], [-1.98, 10.75, 36.81], [-4.44, 4.04, 36.82], [2.51, 5.09, 36.8], [2.99, 3.76, 34.54], [4.67, 5.9, 34.62], [-1.53, 9.41, 34.62], [3.31, 6.23, 31.88], [-6.48, 5.63, 32.53], [-2.74, 9.73, 32.42], [-2.76, 6.11, 43.3], [-0.09, 5.54, 43.41], [-5.43, 6.69, 43.41], [-4.95, 5.34, 41.2], [-3.19, 7.45, 41.19], [-2.33, 4.77, 41.19], [-4.56, 7.66, 39.02], [-1.93, 7.19, 39.02], [-3.6, 5.03, 39.02], [-2.75, 6.11, 36.82], [-0.04, 5.57, 36.81], [-5.47, 6.63, 36.8], [-4.98, 5.32, 34.58], [-3.22, 7.43, 34.64], [-2.35, 4.77, 34.63], [-4.61, 7.67, 32.51], [-2.04, 7.11, 32.54], [-3.57, 5.2, 32.19], [0.83, 3.02, 43.3], [-3.69, 8.63, 43.41], [-1.83, 3.6, 43.41], [-1.36, 2.25, 41.2], [0.4, 4.36, 41.19], [1.27, 1.68, 41.19], [-0.97, 4.57, 39.02], [1.67, 4.1, 39.02], [-0.0, 1.94, 39.02], [0.84, 3.02, 36.81], [-3.64, 8.69, 36.8], [-1.89, 3.56, 36.82], [-1.36, 2.23, 34.65], [0.39, 4.36, 34.6], [1.24, 1.65, 34.64], [-1.0, 4.62, 32.49], [1.6, 4.03, 32.11], [0.03, 2.06, 32.41]], "largest_force_eV_per_A": 0.03}, "notes_on_the_results": {"warnings": ["The Fermi level has reached r²SCAN's own conduction band, whose carriers hold it back, so the barriers are less sure. The edges are read just behind the relaxed atoms.", "A negative barrier's size isn't reliable, since the edges were corrected after the charge had settled, and the k-mesh misses the band's extremum. It means that there is little or no barrier, and that the other is about the gap.", "The crystals have begun to react or mix, and the values include that. These atoms have lost at least half of their shortest bonds to their own crystal, and are bonded to the other: 1 O of In₄Sn₃O₁₂ (from In to Ta)."]}, "run_times": ["structure search with the learned potential PET-MAD and D3 (224 atoms): 1,061 s on 16 vCPUs (AMD EPYC).", "r²SCAN+rVV10 potentials and edges of a bulk crystal in our DFT code (38 atoms): 14 s on 16 vCPUs (AMD EPYC).", "HSE06 band edges of a bulk crystal in our DFT code (38 atoms): 17 s on 60 vCPUs (AMD EPYC).", "r²SCAN+rVV10 relaxation of a slab in our DFT code, 7 runs (72 to 224 atoms): 64 to 1,203 s each on 16 vCPUs (AMD EPYC).", "r²SCAN+rVV10 single point of a slab in our DFT code, 3 runs (224 atoms): 270 to 465 s each on 60 vCPUs (AMD EPYC, Intel Xeon).", "r²SCAN+rVV10 single point of a slab in our DFT code, 4 runs (72 to 152 atoms): 46 to 272 s each on 16 vCPUs (AMD EPYC, Intel Xeon)."]}